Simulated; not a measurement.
{"property": "how strain changes a point defect's energies", "host": "zircon-type HfSiO4", "formula": "HfSiO4", "defect": "Sc on a site of Hf", "symbol": "Sc_Hf", "method": "Plane-wave PAW DFT, in a supercell of 180 sites with one k-point away from Γ, Gaussian smearing of 0.01 eV and no symmetry, at 0 K and without vibrations, dispersion or spin–orbit coupling. Each charge starts from its own lowest site, structure and spin, which a search of many sites, rebonded shapes and random moves had found in r²SCAN and HSE06, without strain. HSE06 relaxed the atoms to 0.005 eV/Å without strain, and to 0.01 at each strain of the series. DD-r²SCAN and r²SCAN each moved the atoms again, without strain. Each method has its own lattice and elastic constants, and its cutoff's middle is 510 eV in HSE06, 570 eV in DD-r²SCAN and 570 eV in r²SCAN. DD-r²SCAN is a dielectric-dependent global hybrid on r²SCAN, whose 26.9% of exact exchange is the inverse of r²SCAN's optical permittivity. Each relaxed cell was searched for lower electronic states. A strained one starts from the unstrained structure and magnetic order, so another form may come lower under strain. Dipoles come from the stress less the perfect supercell's, averaged over the defect's own symmetry. Charged formation energies have Kumagai and Oba's correction, with r²SCAN's static permittivity and its slope in the strain. Their dipoles take the band edge's own slope, in place of the program's estimated offset.", "known_error": "Against measurements, and as a share of their mean size, HSE06 missed the volumes of 12 dopants in Si, Ge, GaAs and diamond by 20% on average, the pressure shifts of 16 levels in Si, Ge, GaAs and InP by 19%, and the traceless dipoles of 6 defects in Si and diamond by 26%, with every clear sign right. Most of those levels' shifts are largely the band's own. No other host was checked, and so no oxide or nitride.", "definitions": "Strain and stress are positive in tension. The conventional cell's a lies along x and its b in the plane of x and y, and tensors are listed as xx, yy, zz, yz, xz and xy. The elastic dipole is minus the formation energy's slope in the strain, with the atoms' chemical potentials fixed. The relaxation volume is that energy's slope in the pressure, where 1 Å³ is 6.24 meV/GPa. It's the crystal's change of volume at a fixed number of sites. An atom's listed neighbours are only its nearest, and may leave out bonds that are over about a tenth longer. A charged defect's values depend on where its electrons go, and have the Fermi level tied to the valence band's top unless they name the conduction band. Where a strain splits either edge, dipoles and slopes take its mean, while the series takes the highest valence state and the lowest conduction one. Under biaxial strain the crystal is a film on the named plane with a free face, and under uniaxial stress a bar along the named direction with free sides, both by linear elasticity. The values hold only for the printed form and its copies under the host's symmetry. Any form on an unlike site or along an unlike bond wasn't strained, though it can lie close in energy and have slopes of the other sign.", "notes": ["By the search it can also take the charge 0 and +1, at which it wasn't strained."], "host_crystal": {"space_group": "I4_1/amd", "a_b_c_Å": {"HSE06": [6.591, 6.591, 5.958], "DD-r²SCAN": [6.552, 6.552, 5.937], "r²SCAN": [6.581, 6.581, 5.971]}, "volume_per_atom_Å3": {"HSE06": 10.78, "DD-r²SCAN": 10.62, "r²SCAN": 10.78}, "bulk_modulus_GPa": {"HSE06": 231, "DD-r²SCAN": 248, "r²SCAN": 235}, "elastic_constants_in_HSE06_GPa": {"C11": 438, "C12": 66, "C13": 155, "C33": 507, "C44": 116, "C66": 53}, "band_gap_eV": {"HSE06": 7.24, "DD-r²SCAN": 8.67, "r²SCAN": 5.99}, "gap_under_pressure_meV_per_GPa": {"HSE06": 24.6, "DD-r²SCAN": 24.3, "r²SCAN": 24.8}, "dipole_to_add_per_unit_charge_for_the_conduction_band_in_HSE06_eV": [5.8, 5.8, 5.3, 0.0, 0.0, 0.0]}, "states": [{"charge": -1, "net_spin_μB": 0, "structure_in_HSE06": {"point_group_within_0.1_Å": "-42m", "in_words": "One Sc has 4 O at 2.14 Å, 4 O at 2.31 Å and 2 Si at 2.98 Å, and lies on a site of Hf, which in the perfect crystal has 8 neighbours at a mean 2.19 Å.", "nearest_atoms_Å": ["Sc 0.00 0.00 0.00", "O 0.00 -2.10 -0.40", "O -2.10 0.00 0.40", "O 2.10 0.00 0.40", "O 0.00 2.10 -0.40", "O -1.24 0.00 -1.95", "O 0.00 -1.24 1.95", "O 1.24 0.00 -1.95", "O 0.00 1.24 1.95", "Si 0.00 0.00 -2.98", "Si 0.00 0.00 2.98"]}, "Bader_charges_and_volumes_in_HSE06": "Sc +2.25 e and 8.1 Å³; the perfect host's Hf +2.85 e and 9.4 Å³; the perfect host's O -1.54 e and 13.1 Å³; the perfect host's Si +3.30 e and 2.8 Å³", "elastic_dipole_eV": {"HSE06": [1.6, 1.6, 3.2, 0.0, 0.0, 0.0], "DD-r²SCAN": [1.6, 1.6, 3.3, 0.0, 0.0, 0.0], "r²SCAN": [1.7, 1.7, 3.2, 0.0, 0.0, 0.0]}, "relaxation_volume_Å3": {"HSE06": 1.4, "DD-r²SCAN": 1.3, "r²SCAN": 1.4}, "relaxation_volume_with_the_Fermi_level_at_the_conduction_band_Å3": {"HSE06": -2.6, "DD-r²SCAN": -2.6, "r²SCAN": -2.6}, "slopes_of_the_formation_energy": {"meV_per_%_of_biaxial_strain": {"(0 0 1)": {"HSE06": -13, "DD-r²SCAN": -13, "r²SCAN": -14}}, "meV_per_%_of_strain_under_uniaxial_stress": {"[1 0 0]": {"HSE06": -6, "DD-r²SCAN": -6, "r²SCAN": -7}}}}], "agreement_of_the_methods": "Each of the defect's volumes and slopes has 3 methods. Of the 3 that aren't close to zero, they agree on every sign, and their range is a median 8% of the largest size.", "series_in_HSE06": {"hydrostatic_pressure": {"volume_change_%": [-1.5, 0.0, 1.5], "pressure_GPa": [3.61, 0.0, -3.33], "band_gap_eV": [7.323, 7.238, 7.152], "charge_-1": {"change_in_formation_energy_meV": [26, 0, -34], "mean_distance_from_Sc_to_its_8_nearest_O_Å": [2.211, 2.224, 2.238]}}, "biaxial_strain_on_(0 0 1)": {"strain_%": [-2.0, -1.0, 0.0, 1.0, 2.0], "stress_GPa": [-9.11, -4.33, 0.0, 3.88, 7.31], "volume_change_per_unit_strain": 1.39, "band_gap_eV": [7.374, 7.32, 7.238, 7.15, 7.062], "rise_of_the_valence_top_beyond_its_mean_slope_meV": [-2, 1, 0, 5, 11], "charge_-1": {"change_in_formation_energy_meV": [4, 6, 0, -23, -60], "mean_distance_from_Sc_to_its_8_nearest_O_Å": [2.206, 2.215, 2.224, 2.234, 2.243]}}, "uniaxial_stress_along_[1 0 0]": {"strain_%": [-1.0, 0.0, 1.0], "stress_GPa": [-4.05, 0.0, 3.74], "volume_change_per_unit_strain": 0.66, "band_gap_eV": [7.277, 7.238, 7.197], "charge_-1": {"change_in_formation_energy_meV": [3, 0, -11], "mean_distance_from_Sc_to_its_8_nearest_O_Å": [2.22, 2.224, 2.229]}}}, "run_times": ["HSE06 relaxation and search for lower states of the perfect supercell, in the DFT code (180 atoms): 38 s on one H200.", "HSE06 relaxation and search for lower states, in the DFT code (180 atoms): 41 s on one H100.", "HSE06 relaxations and searches for lower states under strain of the perfect supercell, in the DFT code, 3 runs (180 atoms): 69 to 143 s each on one H200.", "HSE06 relaxations and searches for lower states under strain, in the DFT code (180 atoms): 280 s on one H100.", "DD-r²SCAN relaxation and search for lower states of the perfect supercell, in the DFT code (180 atoms): 55 s on one H200.", "DD-r²SCAN relaxation and search for lower states, in the DFT code (180 atoms): 59 s on one H100.", "r²SCAN relaxation and search for lower states of the perfect supercell, in the DFT code (180 atoms): 201 s on 16 vCPUs (AMD EPYC).", "r²SCAN relaxation and search for lower states, in the DFT code (180 atoms): 342 s on 16 vCPUs (Intel Xeon)."]}